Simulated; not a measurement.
{"film": "amorphous In–Ga–Zn oxide (In:Ga:Zn = 2:1:1)", "defect": "one added Cl", "method": "Plane-wave PAW DFT in our DFT code, at the one k-point (¼, ¼, ¼) and at the film's own fixed lattice. r²SCAN found the structures, with the middle of a smooth cutoff at 330 eV in the searches and then at 540 eV. HSE06, DD-PBE0 and HISS are single points at those structures, at 510 eV. DD-PBE0 has 1/ε∞ = 0.267 of exact exchange, by the film's calculated ε∞, and HISS is a double range-separated hybrid. An even number of electrons was relaxed without spin, and then tested for a lower magnetic state in r²SCAN, but not in the hybrids. \"HSE06, relaxed\" is no single point, but has each structure converged again in HSE06. At each charge DFT relaxed starting structures about the site. Where a first round of those gave a form of the wanted sort, with an even number of electrons, a learned potential proposed more. The lowest form of that sort was taken, which needn't be the lowest in the cell. Where hops were searched, it then settled, step by step, into any lower minimum that it reaches with its charge kept, either over less than 0.2 eV or, if that minimum is no hop away, by a way no higher than its lowest hop. The film wasn't annealed about it. Only the ion Cl⁻ was searched, between the film's atoms or in the place of an O that it pushes out. The first starts lay within about 3.5 Å of the chosen O, and were followed wherever they relaxed to. A hop moves the defect by over 1.5 Å, or changes which anions are bonded to each other. It keeps its charge all the way, and in r²SCAN has a barrier back of at least 0.15 eV. Ways on which the charge leaves for a band weren't aimed at, and don't count. A move of under 2.5 Å counts only if the ion both loses a metal and gains one. Changing places with an O was hardly searched. A hop may only cross the void that it's in, and leaving that can take several times as much, so the lowest doesn't show how mobile it is. A hop's barrier is r²SCAN's highest saddle over the start, with no zero-point energy or correction for images. Where it has several, those within 0.1 eV of that one were tested too, and some lower ones, as where its prefactor is large. Its rate adds the waiting time over any of them that lengthens the wait by a quarter or more in some method. An untested one may still be the slowest. A rate is along that one way, and counts no time in any minimum but the start. A hop's end may fall further. A single hop may be undone, so these aren't the activation energies of diffusion. Rates are from harmonic transition-state theory with quantum modes and no thermal expansion, times Skodje and Truhlar's tunnelling factor for a parabolic barrier. A prefactor is one saddle's rate divided by exp(−barrier/kT), so it includes the zero-point energy, which the barrier leaves out. Every method's rate has r²SCAN's prefactor, in which any other mode within 15 cm⁻¹ of zero counts as 15. A hop is a site's lowest of its sort in r²SCAN, even where the defect would sooner ionise. A site has no value where none of that sort was converged, and may have none where its search suggests a lower one, so those that have one needn't be typical. Nor has it one in a method in which the hop is shallow, with a filled level at its start or a counted saddle over the conduction edge or within 0.3 eV of it. Of a site's hops that end with the same sort of bonds among anions, only the lowest counts, and none does where a lower way was left unjoined. Two sites that lead to one form and hop count once. Each quantity is over the sites that have it in all the methods shown, if there are at least four, and a method that lacks over a fifth of its sites isn't shown. Any groups are by the metals about the defect's anion at the start.", "film's_making": "The film is modelled by 8 cubic, periodic and stoichiometric cells of 171 atoms, with no surface and no hydrogen of their own. A learned potential cooled each from a melt, at 10 K/ps from 1,900 to 700 K, at no pressure. r²SCAN relaxed the cells to zero pressure, though a cube keeps a shear stress of about 1 GPa, and aged them: it put a vacancy (neutral, and +2) or a proton at each O, or a hydride beside each metal atom, relaxed, undid that and relaxed again, and kept any form that was over 0.04 eV lower with no O–O or metal–metal bond. A wider search can still find lower ones. A sputtered or ALD film isn't made so, and its structure may differ.", "known_errors": {"hops": "At 14 sites of seven such defects in two compositions, r²SCAN's search was repeated with about twice the starts and paths. Two, of F and Cl in an O's place, found lower starts and hadn't ended. Of the others' 14 lowest barriers, eight stayed within 0.05 eV, and six fell, by 3 to 23%, so a lower hop is often missed. Converged again in cells four times as large, in r²SCAN at the lower cutoff, 13 barriers moved by 0.06 eV (root mean square; 4% of their mean), and one of them by about 20%. Another, which moves 26 atoms, didn't converge there. At the same structures, 94 r²SCAN barriers, none of them O₂'s, differed in VASP by 0.05 eV (root mean square; 4% of their mean), and the oxide ion's by 9%. Against the RPA at the same structures, 131 barriers of F, Cl, N₂ and the oxide ion differed by 8% in r²SCAN, 4% in HSE06, 5% in DD-PBE0 and 14% in HISS (root mean squares, over their mean of 1.3 eV). These defects' prefactors weren't tested, and nor was the harmonic approximation."}, "lab_check": {"hops": "We know of no measured barrier or rate that is surely this defect's, so these values are unchecked."}, "density_g/cm³": 6.1, "sites": "8 in 8 cells, each an O that was chosen at random, apart from its cell's others", "of_which_are_in_a_lower_form_of_their_cell,_to_which_the_defect_led,_and_needn't_be_typical": 1, "sites_at_which_a_hop_was_found,_by_charge": {"−1": 8}, "the barrier of the lowest hop found at charge −1 (Cl moves to another place), in eV": {"sites": 6, "mean": {"r²SCAN": 1.59, "HSE06": 1.64, "DD-PBE0": 1.65, "HISS": 1.73, "HSE06, relaxed": 1.64}, "standard_deviation": {"r²SCAN": 0.5, "HSE06": 0.51, "DD-PBE0": 0.51, "HISS": 0.57, "HSE06, relaxed": 0.51}, "least": {"r²SCAN": 0.61, "HSE06": 0.64, "DD-PBE0": 0.64, "HISS": 0.63, "HSE06, relaxed": 0.63}, "most": {"r²SCAN": 1.98, "HSE06": 2.0, "DD-PBE0": 2.01, "HISS": 2.21, "HSE06, relaxed": 2.02}, "note": "Those that have it needn't be typical."}, "log10 of the rate per second of the lowest hop found at charge −1 (Cl moves to another place), at 100 °C": {"sites": 6, "mean": {"r²SCAN": -8.0, "HSE06": -8.7, "DD-PBE0": -8.8, "HISS": -10.0, "HSE06, relaxed": -8.7}, "standard_deviation": {"r²SCAN": 6.8, "HSE06": 6.8, "DD-PBE0": 6.8, "HISS": 7.5, "HSE06, relaxed": 6.9}}, "log10 of the rate per second of the lowest hop found at charge −1 (Cl moves to another place), at 250 °C": {"sites": 6, "mean": {"r²SCAN": -1.9, "HSE06": -2.3, "DD-PBE0": -2.4, "HISS": -3.3, "HSE06, relaxed": -2.4}, "standard_deviation": {"r²SCAN": 4.9, "HSE06": 4.9, "DD-PBE0": 4.9, "HISS": 5.3, "HSE06, relaxed": 5.0}}, "log10 of the rate per second of the lowest hop found at charge −1 (Cl moves to another place), at 400 °C": {"sites": 6, "mean": {"r²SCAN": 1.6, "HSE06": 1.2, "DD-PBE0": 1.1, "HISS": 0.4, "HSE06, relaxed": 1.2}, "standard_deviation": {"r²SCAN": 3.9, "HSE06": 3.9, "DD-PBE0": 3.9, "HISS": 4.1, "HSE06, relaxed": 3.9}}}